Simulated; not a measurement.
{"formula": "La2Sc2As2O", "space_group": "I4/mmm", "property": "Bader charges", "method": {"name": "r²SCAN, with Bader's analysis of the density", "program": "our DFT code", "known_error": "In our tests on over 100 crystals, our DFT code's and VASP's mean charges of an element differed by 0.01 e in the median, and by about 0.3 e at most, in perchlorates, where our DFT code's match a calculation with all the electrons."}, "notes": ["A Bader charge is not an oxidation state: in a salt it's usually smaller, and in an alloy it also counts how the atoms share the space.", "Our own script averages the atoms' charges, and gives any maximum of the density on a bond between two like atoms of a non-metal or metalloid to those atoms.", "Electrons between the atoms, as in an electride, count as an atom's unless the density has a maximum there."], "structure": {"cell": {"a": 4.295, "c": 16.099}, "sites": [["La", "4e", 0, 0, 0.1745], ["Sc", "4c", 0, 0.5, 0], ["As", "4e", 0, 0, 0.3779], ["O", "2a", 0, 0, 0]], "relaxed_in": "r²SCAN", "starting_structure": "a guess, made by putting other elements into another crystal's structure, and relaxing or resizing it with learned potentials"}, "values": {"mean_charges_e": {"La": 1.16, "Sc": 1.53, "As": -1.94, "O": -1.5}, "mean_basin_volumes_Å3": {"La": 26.0, "Sc": 11.1, "As": 31.0, "O": 12.3}}, "ground_state": {"method": "r²SCAN", "program": "our DFT code", "energy_above_hull_meV_per_atom": 31, "magnetic_order": "none"}, "run_times": {"this_property": ["Our DFT code, r²SCAN single point with Bader charges (7 atoms, 576 k-points): 13 s on 4 vCPUs (AMD EPYC)."]}}